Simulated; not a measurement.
{"what": "One Ar atom of 50 eV hits Si(111), with one CH₃ on each top Si atom, along the normal, as an ion from a plasma would", "aimed_at": "point 1 of an evenly scattered sequence", "series": "Other records change one of the energy, the projectile, the angle, the aim and the surface.", "method": "Born–Oppenheimer dynamics on r²SCAN forces from plane-wave PAW DFT in VASP, at a cutoff of 400 eV, with the PAW files Si_GW, H_GW, C_GW_new and Ar_GW, one k-point off Γ, Gaussian smearing of 0.08 eV and no dipole correction. Our script moved the atoms by velocity Verlet, with a varying time step. The slab was relaxed in r²SCAN, to forces of 0.01 eV/Å, and starts at rest, with no thermal or zero-point motion. The Ar arrives as a neutral atom with 50 eV far from the surface, and stands for an ion that has been neutralised on its way in. The atoms at the slab's back are on weak springs, with friction and a mass of at least 16 daltons, so that they take up the shock as a deep solid would. Atoms over 4.3 Å to the side of the first contact have a weaker friction, which takes up what would have spread sideways, unless the projectile has touched them or they're off their sites. Spin-polarised states are tried as atoms come loose. They're also tried every 70 steps while a bond is broken. If a trial's state is lower, and the atom or group that gains the moment is loose, that gets the difference back as motion, having been pulled back by too high a state. Otherwise the difference is lost. Whatever comes clear of the slab is taken out of the cell, and its energy is corrected for the rest of its way by calculating it and the slab apart. The run ends 60 fs after the last atom had 1 eV or was on its way out, or at a limit of time or steps. It goes on for up to 510 fs after the hardest collision while a halogen, or a projectile heavier than He, is driven in and most of the energy is potential, since it may then rebound. If a bond has changed, an atom other than H is over 2 Å from its place, or the slab has gained or lost an atom, it's then relaxed with its back held, which is a sudden quench.", "surface": "The slab was cut from the bulk crystal, with 3 bilayers and an H-capped back. The lowest bilayer and its H are held. For this impact it was thickened by 3.1 Å of its crystal. The cell is Si₇₂C₉H₃₆, over 115 Å², and 14.0 Å thick. Here only 27 atoms count as its back, and the rest are free.", "known_errors": "This is one trajectory, and no yield or mean. The first collision changes smoothly with the aim and the energy, but what leaves and what damage stays can change wholly with a shift of a few tenths of an Å, as a real surface's vibrations would bring. The surface is undamaged, where one under a plasma is soon disordered. The electrons stay in their ground state, so an ion's neutralisation energy and any heating of the electrons are left out. Along the part of its path that lies no more than 1 Å outside the slab, Lindhard and Scharff's formula puts the projectile's loss to them at 3.2 eV (6% of its energy), which is only a rough guide for so slow an atom. The usual cells' sizes and frictions were tested with the learned potential NEP89 and a ZBL repulsion, on 780 impacts of Ar at 25 to 75 eV on 13 surfaces, against cells of about 800 to 1,500 atoms, which for the amorphous ones were wider but no deeper. The projectile's fate was the same in 97%, and the energy that it kept differed by a mean 0.4% of the impact's. Where either cell lost an atom off its top, both lost as many in about 70%. The counts of broken bonds differed by 28% of their mean. This sort of impact hasn't been checked against measurements.", "doubts": ["Some of these results are doubtful; see the notes after them."], "depths": "Depths count down from the host's top, which is the highest atom of its own elements in the slab at rest, outside any loose molecule, and are negative above that. Bonds are judged by distance.", "first_atoms_near_the_line_of_flight_in_r²SCAN": [{"atom": "H", "depth_Å": -2.3, "off_the_line_by_Å": 1.03, "bonded_to": "1 C", "its_shortest_bond_Å": 1.1, "Bader_charge_e": 0.06}, {"atom": "H", "depth_Å": -2.3, "off_the_line_by_Å": 1.3, "bonded_to": "1 C", "its_shortest_bond_Å": 1.1, "Bader_charge_e": 0.06}, {"atom": "H", "depth_Å": -2.3, "off_the_line_by_Å": 1.93, "bonded_to": "1 C", "its_shortest_bond_Å": 1.1, "Bader_charge_e": 0.05}, {"atom": "H", "depth_Å": -2.3, "off_the_line_by_Å": 1.95, "bonded_to": "1 C", "its_shortest_bond_Å": 1.1, "Bader_charge_e": 0.05}], "outcome_in_r²SCAN": "The Ar hasn't left by the end, when it's 3.8 Å beneath the host's top, with 0.3 eV of kinetic energy. Knocked out through the back: Si. The impact reaches the slab's back, so the slab wasn't relaxed.", "the_trajectory_in_r²SCAN": {"fs": 360, "steps": 400, "the_projectile's_greatest_depth_Å": 4.8, "its_closest_approaches_Å": {"C": 2.03, "H": 1.53, "Si": 1.52}, "falls_to_a_lower_electronic_state": ["0.01 eV at 145 fs"], "what_came_clear": [{"what": "Si", "through": "the back", "clear_after_fs": 212, "from_depths_Å": [6.3], "kinetic_energy_far_away_eV": 3.08, "degrees_from_the_normal": 19, "cost_of_the_rest_of_its_way_when_taken_out_eV": 0.09}], "greatest_kinetic_energy_of_one_of_the_slab's_atoms_eV": {"Si": {"in_the_trajectory": 11.96, "from_a_head-on_collision_of_two_free_atoms": 48.48}, "C": {"in_the_trajectory": 3.44, "from_a_head-on_collision_of_two_free_atoms": 35.55}, "H": {"in_the_trajectory": 1.61, "from_a_head-on_collision_of_two_free_atoms": 4.8}}, "where_the_energy_is_at_the_end_eV": {"the_motion_of_all_that_left": 3.08, "the_motion_of_all_that_stayed": 11.71, "potential_energy": 24.12, "taken_up_by_friction": 11.36, "lost_in_changes_of_electronic_state": 0.01, "lost_by_the_total's_error": -0.28}, "some_steps": {"columns": ["fs", "the projectile's depth, Å", "its kinetic energy, eV", "its nearest atom, Å", "the slab's kinetic energy, eV", "the potential energy, eV"], "rows": [[0.8, -5.07, 50.02, "H 2.96", 0.0, -0.02], [5.0, -4.42, 49.81, "H 2.37", 0.0, 0.18], [9.2, -3.77, 48.42, "H 1.86", 0.06, 1.51], [13.5, -3.12, 44.08, "H 1.64", 0.9, 5.03], [18.0, -2.49, 38.89, "H 1.53", 3.14, 7.99], [22.7, -1.87, 36.81, "H 1.71", 5.79, 7.41], [27.5, -1.23, 35.67, "H 2.27", 8.96, 5.33], [32.2, -0.63, 32.35, "Si 2.18", 8.35, 9.3], [54.1, 1.87, 26.7, "Si 2.07", 6.7, 16.47], [62.1, 2.64, 10.76, "Si 1.52", 10.76, 28.33], [88.6, 3.27, 2.51, "Si 2.37", 26.32, 20.72], [187.4, 4.77, 1.47, "Si 2.71", 15.26, 27.72], [327.4, 3.99, 0.66, "Si 2.61", 10.89, 25.4]]}}, "the_hardest_collision": {"about": "The step with the greatest force on the projectile, before anything had left. Its potential energy counts from the slab at rest and the projectile far away, and is a single point in each method on r²SCAN's structures. ", "fs": 62.1, "depth_Å": 2.64, "nearest_atom": "Si", "distance_Å": 1.52, "r²SCAN_force_eV_per_Å": 40.5, "the_projectile's_kinetic_energy_eV": 10.76, "potential_energy_eV": {"r²SCAN": 28.33, "r²SCAN+rVV10": 28.05, "PBEsol": 26.28, "RPBE": 28.88}, "the_methods'_spread": "2.60 eV, which is 5% of the impact's energy"}, "starting_structure": {"about": "36 atoms at and beneath the first contact, relaxed in r²SCAN. All places are in Cartesian Å, with x and y from the aim, and z from the host's top. The line of flight crosses x = y = 0 at z = 4.30.", "cell": [[5.766, 9.986, 0.0], [-11.531, 0.0, 0.0], [0.0, 0.0, 28.0]], "r²SCAN_gap_on_these_k-points_eV": 1.69, "atoms": ["H -1.91 0.28 2.30", "H 1.93 0.28 2.30", "H 0.01 -3.05 2.30", "H 0.01 3.61 2.30", "H 0.31 0.98 2.30", "H -0.19 -1.29 2.30", "H 1.73 2.04 2.30", "H -1.61 -2.34 2.30", "H -2.11 2.04 2.30", "H 2.23 -2.34 2.30", "H -3.53 0.98 2.30", "H 3.66 -1.29 2.30", "H -4.03 -1.29 2.30", "H 4.15 0.98 2.30", "C 1.33 1.10 1.90", "C -0.59 -2.23 1.90", "C -2.52 1.10 1.90", "C 3.25 -2.23 1.90", "C -0.60 4.43 1.90", "Si 1.33 1.09 0.00", "Si -0.59 -2.23 0.00", "Si -2.52 1.09 0.00", "Si 3.25 -2.23 0.00", "Si -0.59 4.42 0.00", "Si -4.44 -2.23 0.00", "Si 1.33 -1.12 -0.79", "Si -0.59 2.21 -0.79", "Si -2.52 -1.12 -0.79", "Si 3.25 2.21 -0.79", "Si -0.59 -4.45 -0.79", "Si -4.44 2.21 -0.79", "Si 1.33 -1.12 -3.14", "Si -0.59 2.20 -3.14", "Si -2.52 -1.12 -3.14", "Si 3.25 2.20 -3.14", "Si -0.59 -0.01 -3.92"]}, "notes_on_the_results": {"doubts": ["The run reached its limit of steps at 360 fs, while an atom was still fast or loose or might rebound, so more might yet have happened."]}, "run_times": ["r²SCAN relaxation in VASP (117 atoms): 355 s on 32 vCPUs (AMD EPYC).", "single points of a free atom or molecule in VASP, in several spin states (r²SCAN), 2 runs (1 atoms): 32 to 36 s each on 16 vCPUs (AMD EPYC, Intel Xeon).", "a leg of a r²SCAN trajectory in VASP, 4 runs (118 atoms): 2,991 to 7,467 s each on 32 vCPUs (AMD EPYC, Intel Xeon).", "single points in VASP (r²SCAN, r²SCAN+rVV10, PBEsol, RPBE), 2 runs (117 to 118 atoms): 200 to 208 s each on 32 vCPUs (AMD EPYC, Intel Xeon).", "single points of a free atom or molecule in VASP, in several spin states (r²SCAN, r²SCAN+rVV10, PBEsol, RPBE) (1 atoms): 54 s on 16 vCPUs (AMD EPYC).", "r²SCAN single point in VASP, with Bader's charges by critic2 (117 atoms): 159 s on 32 vCPUs (AMD EPYC)."]}